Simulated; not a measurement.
{"formula": "La5InSn2", "space_group": "I4/mcm", "property": "a calculation that gave no result", "of": {"calculation": "the spins' linear response", "settings": {"transition": "Curie", "functional": "r2SCAN"}}, "method": {"name": "the spins' linear response, for the crystal as relaxed in r²SCAN", "program": "dft"}, "notes": ["The remaining notes are on the crystal's structure and ground state.", "r²SCAN can give a metal moments that are too large, or that the real one lacks, and can choose the wrong order."], "caution": "The crystal's structure or ground state is in some doubt; see the notes after the results.", "structure": {"cell": {"a": 12.853, "c": 6.41}, "sites": [["La", "4b", 0, 0.5, 0.25], ["La", "16k", 0.0864, 0.2191, 0], ["In", "4a", 0, 0, 0.25], ["Sn", "8h", 0.1598, 0.6598, 0]], "relaxed_in": "r²SCAN", "starting_structure": "a guess, made by putting other elements into another crystal's structure, and relaxing or resizing it with learned potentials"}, "ground_state": {"method": "r²SCAN", "program": "dft", "energy_above_hull_meV_per_atom": 0, "magnetic_order": "ferromagnetic", "kind_of_order_is_decided_in_this_method": false}, "notes_on_the_results": {"notes": ["The calculation in r²SCAN gave no ordering temperature. The response couldn't be completed, as happens where a moment dies on the finer mesh or the state is unstable, so there are no values.", "The remaining notes are on the crystal's structure and ground state.", "Learned potentials relaxed some other structures of this formula and put them higher, and DFT didn't calculate them, so one may still be lower.", "The magnetic order is undecided, since the lowest states are too close to rank with confidence."]}, "run_times": {"this_calculation": ["r²SCAN single point (16 atoms, 45 k-points, spin-polarised, light settings): 73 s on 4 vCPUs (AMD EPYC).", "r²SCAN single point with exchange couplings, stopped by an error (16 atoms, 192 k-points, spin-polarised): 4.3 min on 16 vCPUs (AMD EPYC).", "Together these used 73 vCPU-minutes."]}}